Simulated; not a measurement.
{"material": "R3m InGaZnO₄(11-20) on R-3m Bi₂Te₃(0001)", "family": "junctions of semiconductors and insulators", "design": {"substrate": "Bi2Te3", "film": "InGaZnO4", "fit": 1}, "method": "One abrupt interface between two stoichiometric slabs in vacuum, at 0 K, with the film strained to the substrate. Indices are on the axes of each space group's standard setting. Each crystal was relaxed beforehand in r²SCAN+rVV10 in VASP. The learned potential PET-MAD ranked its faces and endings, and with D3 chose the arrangement, and but for magnetic metals and some other magnets set the film's thinning and inner displacements and each slab's far face, which DFT holds as they are. r²SCAN+rVV10 in our DFT code (PAW, 480 eV, dipole correction) relaxed up to 6 Å on each side of the interface, and the same atoms of each slab alone, for up to three pairs of endings. The values are those of the pair with the highest work of separation less the cost of its two cuts, which is the potential's less what the bare slabs gain in DFT. Band edges are those of the unstrained bulk crystals in HSE06, plus any spin–orbit shift, lined up by the atoms' potentials in each slab's middle, and followed to the interface along any field there. The spin–orbit shifts of Bi₂Te₃ are HSE06's own, on that build. They're how far the whole zone's edges move, against the mean potential, when the coupling is turned on. The spin–orbit shifts of InGaZnO₄ are from r²SCAN in VASP.", "check_against_measurements": {"summary": "The valence offsets were compared with published measurements on 103 pairs, whatever face was measured, and the conduction offsets on 40, many of them derived from measured gaps. They were 0.91 and 0.93 eV off (root mean square). Half of the valence offsets were within 0.38 eV, but 19 missed by over 1 eV, and the worst by 3.9 eV. Sorted afterwards, those with a face that is said to be made neutral by a partly filled plane, or with a warning of a field, did no better than predicting no change, and those with a gap of over 6 eV were about 1.2 eV off. The work and the dipole are unchecked. About a fifth of the library was added after this comparison: most of its magnets, ordered alloys and semimetals, every crystal of over 24 atoms, and those with Pr, Nd or a noble gas.", "properties": {"valence offset": {"bar": "missed, with a mean error in a change of 0.92 eV, against a bar of 0.35 and 1.76 for predicting no change", "least_change_taken_as_resolved": "0.95 eV"}, "conduction offset": {"bar": "missed, with a mean error in a change of 0.70 eV, against a bar of 0.35 and 1.42 for predicting no change", "least_change_taken_as_resolved": "0.95 eV"}}}, "known_limit": "Our DFT code often warns that a k-mesh, which is shifted off Γ, lacks the crystal's symmetry. For 107 bulk crystals with that warning, the HSE06 gaps were within 0.1 eV of VASP's. Its effect on the slabs is untested.", "warnings": ["InGaZnO₄ is a small ordered cell, which stands for a crystal whose mixed atoms are usually disordered. Its gap and band edges may differ from a random one's by a few tenths of an eV.", "Nothing tests how far the two crystals would react in time, or whether this interface could be grown. Other faces, endings or oxygen contents can give very different values."], "caution": "Some of these results are doubtful; see the notes after them.", "substrate": {"formula": "Bi2Te3", "space_group": "R-3m", "lattice_lengths_A": [4.393, 4.393, 31.582], "face": "(0001)", "cells_in_the_ending": 1, "outer_planes_before_relaxing": "Te, Bi at 1.7 Å", "on_the_relaxed_bare_face": "each element's outermost atom lies at a depth of 0.0 Å for Te and 1.7 Å for Bi", "hse06_gap_eV": 0.08, "r2scan_rvv10_gap_without_spin_orbit_coupling_eV": 0.72, "spin_orbit_coupling_included": true, "bare_ionisation_energy_eV": 5.3, "bare_electron_affinity_eV": 5.21}, "film": {"formula": "InGaZnO4", "space_group": "R3m", "lattice_lengths_A": [3.31, 3.31, 25.721], "face": "(11-20)", "cells_in_the_ending": 1, "outer_planes_before_relaxing": "InGaZnO₄, InGaZnO₄ at 1.7 Å", "on_the_relaxed_bare_face": "each element's outermost atom lies at a depth of 0.0 Å for O, 0.3 Å for In, 0.3 Å for Ga and 0.4 Å for Zn", "note": "The lattice lengths are the unstrained crystal's, and the bare levels the strained film's.", "hse06_gap_eV": 2.99, "r2scan_rvv10_gap_without_spin_orbit_coupling_eV": 1.71, "spin_orbit_coupling_included": true, "bare_ionisation_energy_eV": 7.17, "bare_electron_affinity_eV": 4.18}, "fit": "2 cells of InGaZnO₄(11-20) on 6 of Bi₂Te₃(0001), with [1-10-1] along [1-210], in 100.3 Å² and 244 atoms; the film is strained by +2.7% and −0.6% in the plane and −0.8% along its normal", "values": {"valence_offset_eV": -1.28, "conduction_offset_eV": 1.62, "work_of_separation_J_per_m2": 0.42, "shortest_distance_across_A": 3.04, "interface_dipole_eV": 0.59, "alignment": "straddling (type I), with the lower conduction edge in Bi₂Te₃ and the higher valence edge in Bi₂Te₃"}, "standard_errors": {}, "definitions": {"valence_offset_eV": "The film's valence edge less the substrate's.", "conduction_offset_eV": "The film's conduction edge less the substrate's.", "work_of_separation_J_per_m2": "The energy to part the interface into two relaxed slabs, with the film still strained.", "shortest_distance_across_A": "The shortest distance between an atom of the substrate and one of the film.", "interface_dipole_eV": "How far joining raises the film's levels against the substrate's, from where a common vacuum level puts them."}, "search": ["the learned potential PET-MAD, with D3's dispersion, relaxed 32 placings, and has a work of separation of 0.41 J/m² for this one", "Bi₂Te₃ ends, before relaxing and in one cell of its face, in Te, Bi at 1.7 Å", "InGaZnO₄ ends, before relaxing and in one cell of its face, in InGaZnO₄, InGaZnO₄ at 1.7 Å"], "other_endings": [], "bonding": "shortest distance across 3.04 Å (In–Te, the film's atom first); contacts within 1.17 times their covalent radii and 0.7 Å of both atoms' shortest: In–Te 2.0 per nm² at 3.04–3.13 Å", "structure": {"cell_A": [[-8.786, 0.0, 0.0], [2.197, -11.414, 0.0], [0.0, 0.0, 61.44]], "symbols": "Te Bi Te Bi Te Te Bi Te Bi Te Te Bi Te Bi Te Te Bi Te Bi Te Te Bi Te Bi Te Te Bi Te Bi Te Te Bi Te Bi Te Te Bi Te Bi Te Te Bi Te Bi Te Te Bi Te Bi Te Te Bi Te Bi Te Te Bi Te Bi Te Te Bi Te Bi Te Te Bi Te Bi Te Te Bi Te Bi Te Te Bi Te Bi Te Te Bi Te Bi Te Te Bi Te Bi Te Zn In Ga O O O O Zn In Ga O O O O Zn In Ga O O O O Zn In Ga O O O O Zn In Ga O O O O Zn In Ga O O O O Zn In Ga O O O O Zn In Ga O O O O Zn In Ga O O O O Zn In Ga O O O O Zn In Ga O O O O Zn In Ga O O O O Zn In Ga O O O O Zn In Ga O O O O Zn In Ga O O O O Zn In Ga O O O O Zn In Ga O O O O Zn In Ga O O O O Zn In Ga O O O O Zn In Ga O O O O Zn In Ga O O O O Zn In Ga O O O O", "substrate_atoms": 90, "positions_from_the_learned_potential_A": [[-4.39, -7.6, 6.84], [-2.19, -6.34, 8.55], [-4.39, -5.07, 10.62], [-4.39, -7.61, 12.65], [-2.2, -6.34, 14.37], [-4.39, -5.07, 17.38], [-2.2, -3.8, 19.1], [-2.2, -6.34, 21.14], [-4.39, -5.07, 23.18], [-2.2, -3.8, 24.9], [-2.2, -6.34, 27.91], [-4.39, -5.07, 29.63], [-4.4, -7.63, 31.7], [-2.25, -6.39, 33.65], [-4.43, -5.09, 35.29], [-6.58, -3.8, 6.84], [-4.39, -2.53, 8.55], [-6.59, -1.26, 10.62], [-6.59, -3.8, 12.65], [-4.39, -2.54, 14.37], [-6.59, -1.27, 17.38], [-4.39, -0.0, 19.1], [-4.39, -2.54, 21.14], [-6.59, -1.27, 23.18], [-4.39, -0.0, 24.9], [-4.39, -2.54, 27.91], [-6.59, -1.27, 29.63], [-6.59, -3.79, 31.7], [-4.38, -2.46, 33.74], [-6.53, -1.31, 35.48], [0.01, -7.6, 6.84], [-6.58, -6.34, 8.55], [0.0, -5.07, 10.62], [0.0, -7.61, 12.65], [-6.59, -6.34, 14.37], [0.0, -5.07, 17.38], [-6.59, -3.8, 19.1], [-6.59, -6.34, 21.14], [0.0, -5.07, 23.18], [-6.59, -3.8, 24.9], [-6.59, -6.34, 27.91], [-0.0, -5.07, 29.63], [-0.02, -7.65, 31.65], [-6.64, -6.25, 33.67], [-0.04, -5.06, 35.4], [-2.19, -3.8, 6.84], [0.01, -2.53, 8.55], [-2.19, -1.26, 10.62], [-2.2, -3.8, 12.65], [-0.0, -2.54, 14.37], [-2.2, -1.27, 17.38], [-0.0, -0.0, 19.1], [-0.0, -2.54, 21.14], [-2.2, -1.27, 23.18], [-0.0, -0.0, 24.9], [0.0, -2.54, 27.91], [-2.2, -1.27, 29.63], [-2.15, -3.78, 31.67], [-0.09, -2.49, 33.81], [-2.22, -1.25, 35.55], [-2.19, -11.41, 6.84], [0.01, -10.14, 8.55], [-2.19, -8.87, 10.62], [-2.2, -11.41, 12.65], [-0.0, -10.15, 14.37], [-2.2, -8.88, 17.38], [-0.0, -7.61, 19.1], [-0.0, -10.15, 21.14], [-2.2, -8.88, 23.18], [-0.0, -7.61, 24.9], [0.0, -10.15, 27.91], [-2.2, -8.88, 29.63], [-4.39, -0.01, 31.64], [-0.06, -10.17, 33.77], [-2.22, -8.83, 35.43], [-6.58, -11.41, 6.84], [-4.39, -10.14, 8.55], [-6.59, -8.87, 10.62], [-6.59, -11.41, 12.65], [-4.39, -10.15, 14.37], [-6.59, -8.88, 17.38], [-4.39, -7.61, 19.1], [-4.39, -10.15, 21.14], [-6.59, -8.88, 23.18], [-4.39, -7.61, 24.9], [-4.39, -10.15, 27.91], [-6.59, -8.88, 29.63], [-6.59, -11.4, 31.68], [-4.41, -10.22, 33.76], [-6.59, -8.89, 35.34], [-1.3, -9.08, 54.22], [-7.79, -4.17, 54.33], [-4.93, -5.31, 54.31], [-5.58, -3.56, 54.45], [-3.11, -5.1, 54.53], [-6.68, -5.94, 54.6], [0.49, -8.55, 54.49], [-2.2, -5.98, 52.94], [1.15, -7.1, 52.96], [-4.29, -8.31, 52.86], [-4.63, -6.45, 52.79], [-2.33, -7.98, 52.97], [-7.32, -2.96, 52.63], [-0.24, -5.45, 52.95], [-1.66, -8.81, 51.2], [0.51, -4.24, 51.2], [-4.87, -5.49, 51.19], [-5.11, -3.59, 51.22], [-2.88, -5.1, 51.26], [-6.8, -5.87, 51.24], [0.23, -8.25, 51.23], [-2.2, -5.94, 49.59], [1.13, -7.07, 49.59], [-4.32, -8.35, 49.59], [-4.67, -6.46, 49.59], [-2.39, -7.92, 49.59], [-7.34, -3.05, 49.59], [-0.28, -5.4, 49.59], [-1.65, -8.79, 47.94], [0.58, -4.22, 47.94], [-4.87, -5.5, 47.94], [-5.22, -3.61, 47.94], [-2.94, -5.07, 47.95], [-6.79, -5.91, 47.94], [0.27, -8.26, 47.94], [-2.2, -5.94, 46.3], [1.13, -7.07, 46.3], [-4.32, -8.35, 46.3], [-4.67, -6.46, 46.3], [-2.39, -7.92, 46.3], [-7.34, -3.05, 46.3], [-0.28, -5.4, 46.3], [-1.65, -8.79, 44.66], [0.58, -4.22, 44.66], [-4.87, -5.5, 44.66], [-5.22, -3.61, 44.66], [-2.94, -5.07, 44.66], [-6.79, -5.91, 44.66], [0.27, -8.26, 44.66], [-2.2, -5.94, 43.02], [1.13, -7.07, 43.02], [-4.32, -8.35, 43.02], [-4.67, -6.46, 43.02], [-2.39, -7.92, 43.02], [-7.34, -3.05, 43.02], [-0.28, -5.4, 43.02], [-1.66, -8.81, 41.4], [0.52, -4.24, 41.4], [-4.88, -5.49, 41.41], [-5.12, -3.59, 41.39], [-2.89, -5.09, 41.36], [-6.8, -5.88, 41.37], [0.23, -8.25, 41.39], [-2.18, -5.98, 39.69], [1.14, -7.1, 39.66], [-4.3, -8.32, 39.75], [-4.62, -6.46, 39.82], [-2.34, -7.98, 39.65], [-7.33, -2.98, 39.95], [-0.24, -5.43, 39.65], [-1.38, -9.05, 38.34], [-7.81, -4.19, 38.23], [-4.91, -5.33, 38.28], [-5.57, -3.58, 38.16], [-3.06, -5.08, 38.12], [-6.66, -5.98, 38.04], [0.42, -8.51, 38.16], [-2.39, -3.37, 54.22], [-6.69, -9.88, 54.33], [-3.83, -11.02, 54.31], [-4.48, -9.27, 54.45], [-2.01, -10.81, 54.53], [-7.78, -0.24, 54.6], [-0.61, -2.85, 54.49], [-3.3, -0.28, 52.94], [0.05, -1.4, 52.96], [-5.39, -2.61, 52.86], [-5.73, -0.75, 52.79], [-3.43, -2.28, 52.97], [-6.22, -8.67, 52.63], [0.86, -11.16, 52.95], [-2.76, -3.1, 51.2], [1.61, -9.95, 51.2], [-3.78, -11.2, 51.19], [-4.01, -9.3, 51.22], [-1.78, -10.81, 51.26], [-7.9, -0.16, 51.24], [-0.87, -2.54, 51.23], [-3.3, -0.23, 49.59], [0.03, -1.37, 49.59], [-5.42, -2.65, 49.59], [-5.77, -0.76, 49.59], [-3.49, -2.22, 49.59], [-6.24, -8.76, 49.59], [0.81, -11.11, 49.59], [-2.75, -3.09, 47.94], [1.68, -9.93, 47.94], [-3.77, -11.21, 47.94], [-4.12, -9.32, 47.94], [-1.84, -10.78, 47.95], [-7.89, -0.2, 47.94], [-0.83, -2.55, 47.94], [-3.3, -0.23, 46.3], [0.03, -1.37, 46.3], [-5.42, -2.65, 46.3], [-5.77, -0.76, 46.3], [-3.49, -2.22, 46.3], [-6.24, -8.76, 46.3], [0.81, -11.11, 46.3], [-2.75, -3.09, 44.66], [1.68, -9.93, 44.66], [-3.77, -11.21, 44.66], [-4.12, -9.32, 44.66], [-1.84, -10.78, 44.66], [-7.89, -0.2, 44.66], [-0.83, -2.55, 44.66], [-3.3, -0.23, 43.02], [0.03, -1.37, 43.02], [-5.42, -2.65, 43.02], [-5.77, -0.76, 43.02], [-3.49, -2.22, 43.02], [-6.24, -8.76, 43.02], [0.81, -11.11, 43.02], [-2.76, -3.1, 41.4], [1.61, -9.95, 41.4], [-3.78, -11.2, 41.41], [-4.03, -9.3, 41.39], [-1.79, -10.81, 41.35], [-7.9, -0.17, 41.37], [-0.87, -2.54, 41.38], [-3.28, -0.27, 39.67], [0.04, -1.39, 39.67], [-5.4, -2.62, 39.74], [-5.74, -0.76, 39.81], [-3.44, -2.26, 39.65], [-6.22, -8.68, 39.95], [0.85, -11.14, 39.65], [-2.4, -3.33, 38.39], [-6.73, -9.86, 38.23], [-3.83, -11.05, 38.28], [-4.43, -9.29, 38.17], [-2.0, -10.85, 38.07], [-7.81, -0.23, 38.04], [-0.61, -2.8, 38.11]], "relaxed_positions_A": [[-4.39, -7.6, 6.84], [-2.19, -6.34, 8.55], [-4.39, -5.07, 10.62], [-4.39, -7.61, 12.65], [-2.2, -6.34, 14.37], [-4.39, -5.07, 17.38], [-2.2, -3.8, 19.1], [-2.2, -6.34, 21.14], [-4.39, -5.07, 23.18], [-2.2, -3.8, 24.9], [-2.2, -6.34, 27.91], [-4.39, -5.07, 29.63], [-4.39, -7.62, 31.69], [-2.25, -6.38, 33.64], [-4.42, -5.09, 35.3], [-6.58, -3.8, 6.84], [-4.39, -2.53, 8.55], [-6.59, -1.26, 10.62], [-6.59, -3.8, 12.65], [-4.39, -2.54, 14.37], [-6.59, -1.27, 17.38], [-4.39, 0.0, 19.1], [-4.39, -2.54, 21.14], [-6.59, -1.27, 23.18], [-4.39, 0.0, 24.9], [-4.39, -2.54, 27.91], [-6.59, -1.27, 29.63], [-6.59, -3.79, 31.7], [-4.39, -2.46, 33.73], [-6.55, -1.3, 35.48], [0.01, -7.6, 6.84], [-6.58, -6.34, 8.55], [0.0, -5.07, 10.62], [0.0, -7.61, 12.65], [-6.59, -6.34, 14.37], [0.0, -5.07, 17.38], [-6.59, -3.8, 19.1], [-6.59, -6.34, 21.14], [0.0, -5.07, 23.18], [-6.59, -3.8, 24.9], [-6.59, -6.34, 27.91], [0.0, -5.07, 29.63], [-0.02, -7.64, 31.64], [-6.63, -6.24, 33.64], [-0.03, -5.07, 35.41], [-2.19, -3.8, 6.84], [0.01, -2.53, 8.55], [-2.19, -1.26, 10.62], [-2.2, -3.8, 12.65], [0.0, -2.54, 14.37], [-2.2, -1.27, 17.38], [0.0, 0.0, 19.1], [0.0, -2.54, 21.14], [-2.2, -1.27, 23.18], [0.0, 0.0, 24.9], [0.0, -2.54, 27.91], [-2.2, -1.27, 29.63], [-2.16, -3.78, 31.66], [-0.08, -2.5, 33.8], [-2.22, -1.24, 35.55], [-2.19, -11.41, 6.84], [0.01, -10.14, 8.55], [-2.19, -8.87, 10.62], [-2.2, -11.41, 12.65], [0.0, -10.15, 14.37], [-2.2, -8.88, 17.38], [0.0, -7.61, 19.1], [0.0, -10.15, 21.14], [-2.2, -8.88, 23.18], [0.0, -7.61, 24.9], [0.0, -10.15, 27.91], [-2.2, -8.88, 29.63], [-4.38, -0.0, 31.66], [-0.05, -10.15, 33.77], [-2.22, -8.82, 35.43], [-6.58, -11.41, 6.84], [-4.39, -10.14, 8.55], [-6.59, -8.87, 10.62], [-6.59, -11.41, 12.65], [-4.39, -10.15, 14.37], [-6.59, -8.88, 17.38], [-4.39, -7.61, 19.1], [-4.39, -10.15, 21.14], [-6.59, -8.88, 23.18], [-4.39, -7.61, 24.9], [-4.39, -10.15, 27.91], [-6.59, -8.88, 29.63], [-6.59, -11.4, 31.69], [-4.42, -10.2, 33.75], [-6.59, -8.87, 35.37], [-1.3, -9.08, 54.22], [-7.79, -4.17, 54.33], [-4.93, -5.31, 54.31], [-5.58, -3.56, 54.44], [-3.11, -5.1, 54.53], [-6.68, -5.94, 54.59], [0.49, -8.55, 54.49], [-2.2, -5.98, 52.94], [1.14, -7.1, 52.96], [-4.29, -8.31, 52.86], [-4.63, -6.45, 52.79], [-2.33, -7.98, 52.97], [-7.32, -2.96, 52.63], [-0.24, -5.45, 52.95], [-1.67, -8.81, 51.2], [0.51, -4.24, 51.2], [-4.88, -5.49, 51.19], [-5.11, -3.59, 51.21], [-2.89, -5.1, 51.25], [-6.81, -5.87, 51.24], [0.23, -8.24, 51.23], [-2.2, -5.94, 49.58], [1.13, -7.07, 49.58], [-4.32, -8.35, 49.58], [-4.67, -6.46, 49.58], [-2.39, -7.92, 49.59], [-7.34, -3.05, 49.58], [-0.29, -5.4, 49.58], [-1.65, -8.79, 47.94], [0.58, -4.22, 47.94], [-4.87, -5.5, 47.94], [-5.22, -3.61, 47.94], [-2.94, -5.07, 47.94], [-6.79, -5.9, 47.94], [0.26, -8.25, 47.94], [-2.2, -5.94, 46.3], [1.13, -7.07, 46.3], [-4.32, -8.35, 46.3], [-4.67, -6.46, 46.3], [-2.39, -7.92, 46.3], [-7.34, -3.05, 46.3], [-0.29, -5.4, 46.3], [-1.65, -8.79, 44.66], [0.58, -4.22, 44.66], [-4.87, -5.5, 44.66], [-5.22, -3.61, 44.66], [-2.94, -5.07, 44.66], [-6.79, -5.9, 44.66], [0.26, -8.25, 44.66], [-2.2, -5.94, 43.02], [1.13, -7.07, 43.02], [-4.32, -8.35, 43.02], [-4.67, -6.46, 43.02], [-2.39, -7.92, 43.02], [-7.34, -3.05, 43.02], [-0.29, -5.4, 43.02], [-1.65, -8.81, 41.4], [0.52, -4.24, 41.4], [-4.88, -5.49, 41.41], [-5.13, -3.59, 41.39], [-2.89, -5.09, 41.36], [-6.8, -5.87, 41.36], [0.23, -8.24, 41.38], [-2.17, -5.98, 39.69], [1.13, -7.1, 39.66], [-4.3, -8.32, 39.75], [-4.62, -6.46, 39.82], [-2.34, -7.98, 39.66], [-7.33, -2.98, 39.94], [-0.24, -5.43, 39.65], [-1.38, -9.05, 38.35], [-7.82, -4.19, 38.24], [-4.92, -5.33, 38.3], [-5.56, -3.57, 38.16], [-3.07, -5.09, 38.12], [-6.67, -5.97, 38.05], [0.42, -8.52, 38.15], [-2.4, -3.37, 54.22], [-6.7, -9.88, 54.33], [-3.83, -11.02, 54.31], [-4.48, -9.27, 54.44], [-2.01, -10.81, 54.53], [-7.78, -0.24, 54.59], [-0.61, -2.84, 54.49], [-3.3, -0.27, 52.94], [0.05, -1.4, 52.96], [-5.39, -2.6, 52.86], [-5.73, -0.74, 52.79], [-3.43, -2.28, 52.97], [-6.22, -8.67, 52.63], [0.85, -11.16, 52.95], [-2.77, -3.1, 51.2], [1.61, -9.95, 51.2], [-3.78, -11.19, 51.19], [-4.02, -9.3, 51.21], [-1.79, -10.81, 51.25], [-7.9, -0.16, 51.24], [-0.87, -2.54, 51.23], [-3.3, -0.23, 49.58], [0.03, -1.37, 49.58], [-5.42, -2.64, 49.58], [-5.77, -0.75, 49.58], [-3.49, -2.21, 49.59], [-6.24, -8.76, 49.58], [0.81, -11.11, 49.58], [-2.75, -3.08, 47.94], [1.68, -9.93, 47.94], [-3.78, -11.2, 47.94], [-4.12, -9.32, 47.94], [-1.84, -10.78, 47.94], [-7.89, -0.2, 47.94], [-0.84, -2.55, 47.94], [-3.3, -0.23, 46.3], [0.03, -1.37, 46.3], [-5.42, -2.64, 46.3], [-5.77, -0.75, 46.3], [-3.49, -2.21, 46.3], [-6.24, -8.76, 46.3], [0.81, -11.11, 46.3], [-2.75, -3.08, 44.66], [1.68, -9.93, 44.66], [-3.78, -11.2, 44.66], [-4.12, -9.32, 44.66], [-1.84, -10.78, 44.66], [-7.89, -0.2, 44.66], [-0.84, -2.55, 44.66], [-3.3, -0.23, 43.02], [0.03, -1.37, 43.02], [-5.42, -2.64, 43.02], [-5.77, -0.75, 43.02], [-3.49, -2.21, 43.02], [-6.24, -8.76, 43.02], [0.81, -11.11, 43.02], [-2.76, -3.1, 41.41], [1.61, -9.94, 41.4], [-3.78, -11.2, 41.41], [-4.03, -9.3, 41.39], [-1.8, -10.8, 41.35], [-7.91, -0.17, 41.37], [-0.87, -2.53, 41.37], [-3.28, -0.26, 39.67], [0.04, -1.39, 39.67], [-5.4, -2.62, 39.74], [-5.74, -0.76, 39.82], [-3.44, -2.26, 39.65], [-6.23, -8.68, 39.94], [0.85, -11.14, 39.65], [-2.4, -3.34, 38.4], [-6.74, -9.86, 38.24], [-3.83, -11.05, 38.3], [-4.42, -9.29, 38.17], [-2.0, -10.85, 38.06], [-7.81, -0.23, 38.04], [-0.62, -2.8, 38.11]], "largest_force_eV_per_A": 0.035}, "notes_on_the_results": {"warnings": ["Spin–orbit coupling may close or invert Bi₂Te₃'s gap, so its edges may be out by a few tenths of an eV.", "The comparison with measurements had no search of the whole zone, and took every spin–orbit shift from r²SCAN, so it doesn't test how the edges of Bi₂Te₃ are found here."]}, "run_times": ["structure search with the learned potential PET-MAD and D3 (244 atoms): 717 s on 16 vCPUs (AMD EPYC).", "r²SCAN+rVV10 potentials and edges of a bulk crystal in our DFT code, 2 runs (5 to 7 atoms): 7 s each on 16 vCPUs (AMD EPYC).", "HSE06 band edges of a bulk crystal in our DFT code, 2 runs (5 to 7 atoms): 10 s each on 16 vCPUs (AMD EPYC).", "r²SCAN+rVV10 relaxation of a slab in our DFT code, 3 runs (90 to 244 atoms): 44 to 643 s each on 16 vCPUs (AMD EPYC, Intel Xeon).", "r²SCAN+rVV10 single point of a slab in our DFT code (244 atoms): 261 s on 60 vCPUs (AMD EPYC).", "r²SCAN+rVV10 single point of a slab in our DFT code, 2 runs (90 to 154 atoms): 69 to 145 s each on 16 vCPUs (AMD EPYC, Intel Xeon).", "HSE06 band edges of Bi₂Te₃, at listed points and over the zone, in our DFT code (5 atoms): 14 s on 16 vCPUs (AMD EPYC).", "HSE06 band edges of Bi₂Te₃ over the zone, without and with spin–orbit coupling, each started from r²SCAN, in our DFT code (5 atoms): 174 s on 16 vCPUs (Intel Xeon).", "HSE06 band edges of InGaZnO₄, at listed points and over the zone, in our DFT code (7 atoms): 12 s on 16 vCPUs (AMD EPYC)."]}